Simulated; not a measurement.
{"property": "how strain changes a point defect's energies", "host": "fluorite-type CaF2", "formula": "CaF2", "defect": "Na on a site of Ca paired with Na on a site of Ca", "symbol": "Na_Ca–Na_Ca", "method": "Plane-wave PAW DFT, in a supercell of 120 sites with one k-point away from Γ, Gaussian smearing of 0.01 eV and no symmetry, at 0 K and without vibrations, dispersion or spin–orbit coupling. Each charge starts from its own lowest site, structure and spin, which a search of many sites, rebonded shapes and random moves had found in r²SCAN and HSE06, without strain and with an older build. HSE06 relaxed the atoms to 0.005 eV/Å without strain, and to 0.01 at each strain of the series. DD-r²SCAN and r²SCAN each moved the atoms again, without strain. Each method has its own lattice and elastic constants, and its cutoff's middle is 510 eV in HSE06, 570 eV in DD-r²SCAN and 570 eV in r²SCAN. DD-r²SCAN is a dielectric-dependent global hybrid on r²SCAN, whose 45.6% of exact exchange is the inverse of r²SCAN's optical permittivity. G₀W₀ gives only the slope of the host's gap, on r²SCAN's orbitals and lattice and among 4×4×4 k-points. Each relaxed cell was searched for lower electronic states, with an open shell's net spin held. A strained one starts from the unstrained structure and magnetic order, so another form may come lower under strain. Dipoles come from the stress less the perfect supercell's, averaged over the defect's own symmetry. Charged formation energies have Kumagai and Oba's correction, with r²SCAN's static permittivity and its slope in the strain. Their dipoles take the band edge's own slope, in place of the program's estimated offset.", "known_error": "Against measurements, and as a share of their mean size, HSE06 missed the volumes of 12 dopants in Si, Ge, GaAs and diamond by 20% on average, the pressure shifts of 16 levels in Si, Ge, GaAs and InP by 19%, and the traceless dipoles of 6 defects in Si and diamond by 26%, with every clear sign right. Most of those levels' shifts are largely the band's own. No other host was checked, and so no oxide or nitride.", "definitions": "Strain and stress are positive in tension. The conventional cell's a lies along x and its b in the plane of x and y, and tensors are listed as xx, yy, zz, yz, xz and xy. The elastic dipole is minus the formation energy's slope in the strain, with the atoms' chemical potentials fixed. The relaxation volume is that energy's slope in the pressure, where 1 Å³ is 6.24 meV/GPa. It's the crystal's change of volume at a fixed number of sites. An atom's listed neighbours are only its nearest, and may leave out bonds that are over about a tenth longer. A charged defect's values depend on where its electrons go, and have the Fermi level tied to the valence band's top unless they name the conduction band. Where a strain splits either edge, dipoles and slopes take its mean, while the series takes the highest valence state and the lowest conduction one. Under biaxial strain the crystal is a film on the named plane with a free face, and under uniaxial stress a bar along the named direction with free sides, both by linear elasticity. Planes or directions that are alike in HSE06 are listed apart where another method tells them apart. They may be alike only by chance. Otherwise that method's state has less symmetry, or a slight distortion was averaged away in HSE06, and then which of them is singled out is arbitrary. Slopes are for the printed orientation under each equivalent plane or direction. The series takes at each sign the one that lowers the energy most, as if the defect could turn. Each charge is oriented and turned by itself, so the difference of two charges' printed slopes needn't be a level's.", "notes": ["At the charge +1: Another spin lay close in the search, so the spin is uncertain.", "At the charge 0: Another spin lay close in the search, so the spin is uncertain.", "By the search it can also take the charge -2, at which it wasn't strained.", "All the methods share a supercell and k-point that needn't have the host's symmetry. Where an unpaired electron has nearly equal orbitals to choose from, that can pick one or turn the dipole."], "host_crystal": {"space_group": "Fm-3m", "a_b_c_Å": {"HSE06": [5.468, 5.468, 5.468], "DD-r²SCAN": [5.404, 5.404, 5.404], "r²SCAN": [5.438, 5.438, 5.438]}, "volume_per_atom_Å3": {"HSE06": 13.62, "DD-r²SCAN": 13.15, "r²SCAN": 13.4}, "bulk_modulus_GPa": {"HSE06": 83, "DD-r²SCAN": 95, "r²SCAN": 89}, "elastic_constants_in_HSE06_GPa": {"C11": 165, "C12": 43, "C44": 32}, "band_gap_eV": {"HSE06": 9.34, "DD-r²SCAN": 12.89, "r²SCAN": 8.03}, "gap_under_pressure_meV_per_GPa": {"HSE06": 76.0, "DD-r²SCAN": 70.9, "r²SCAN": 67.1, "G₀W₀": 65.9}, "dipole_to_add_per_unit_charge_for_the_conduction_band_in_HSE06_eV": [6.3, 6.3, 6.3, 0.0, 0.0, 0.0]}, "states": [{"charge": 1, "net_spin_μB": 1, "structure_in_HSE06": {"point_group_within_0.04_Å": "1", "in_words": "One Na has 7 F at 2.25 to 2.46 Å, and lies 0.31 Å from a site of Ca, which in the perfect crystal has 8 neighbours at a mean 2.37 Å. One Na has 6 F at 2.23 to 2.40 Å and 2 F at 2.56 to 2.59 Å, and lies 0.38 Å from a site of Ca, which in the perfect crystal has 8 neighbours at a mean 2.37 Å. The host's other largest moves are F by 0.70 Å, F by 0.60 Å and F by 0.54 Å. The largest moments, in μB, are 0.55 on F, 0.53 on F, -0.50 on F and -0.47 on F.", "nearest_atoms_Å": ["Na 1.40 -1.55 -0.23", "Na -1.40 1.55 0.23", "F -2.67 0.05 1.29", "F 0.02 2.90 1.34", "F 2.77 -2.71 -1.59", "F -2.85 2.93 1.28", "F -0.72 0.09 -1.37", "F -2.23 2.81 -1.47", "F 0.55 0.13 1.08", "F -0.07 -2.66 -1.61", "F 2.78 -2.68 1.27", "F -0.08 -2.64 1.26", "F -0.28 2.79 -1.49", "F 2.58 0.14 -1.56", "F 2.48 0.11 1.24", "F -2.65 0.12 -1.54"]}, "Bader_charges_and_volumes_in_HSE06": "Na +0.91 e and 8.1 Å³; Na +0.91 e and 7.7 Å³; the perfect host's Ca +1.71 e and 11.4 Å³; the perfect host's F -0.86 e and 14.6 Å³", "elastic_dipole_eV": {"HSE06": [-3.2, 8.7, 8.0, 1.0, -0.3, 0.3], "DD-r²SCAN": [-4.1, 7.9, 7.1, 1.3, -0.2, 0.4], "r²SCAN": [-6.4, 8.0, 7.3, 1.0, 0.0, 0.0]}, "relaxation_volume_Å3": {"HSE06": 8.6, "DD-r²SCAN": 6.2, "r²SCAN": 5.3}, "relaxation_volume_with_the_Fermi_level_at_the_conduction_band_Å3": {"HSE06": 20.8, "DD-r²SCAN": 17.5, "r²SCAN": 16.1}, "slopes_of_the_formation_energy": {"meV_per_%_of_biaxial_strain": {"(0 0 1)": {"HSE06": -13, "DD-r²SCAN": 2, "r²SCAN": 26}, "(0 1 0)": {"HSE06": -3, "DD-r²SCAN": 14, "r²SCAN": 36}, "(1 0 0)": {"HSE06": -184, "DD-r²SCAN": -172, "r²SCAN": -189}}, "meV_per_%_of_strain_under_uniaxial_stress": {"[1 1 0]": {"HSE06": -8, "DD-r²SCAN": -5, "r²SCAN": 7}, "[1 -1 0]": {"HSE06": 1, "DD-r²SCAN": 6, "r²SCAN": 7}, "[1 0 -1]": {"HSE06": -5, "DD-r²SCAN": 1, "r²SCAN": 9}, "[0 1 1]": {"HSE06": -62, "DD-r²SCAN": -67, "r²SCAN": -64}, "[1 0 1]": {"HSE06": 4, "DD-r²SCAN": 7, "r²SCAN": 10}, "[0 1 -1]": {"HSE06": -34, "DD-r²SCAN": -29, "r²SCAN": -36}}}}, {"charge": 0, "net_spin_μB": 2, "structure_in_HSE06": {"point_group_within_0.04_Å": "-1", "in_words": "One Na has 7 F at 2.25 to 2.50 Å, and lies 0.32 Å from a site of Ca, which in the perfect crystal has 8 neighbours at a mean 2.37 Å. A second has the same distances. The host's other largest moves are F by 0.67 Å and F by 0.67 Å. The largest moments, in μB, are 0.55 on F, 0.55 on F, 0.42 on F and 0.42 on F.", "nearest_atoms_Å": ["Na 1.45 -1.66 -0.09", "Na -1.45 1.66 0.09", "F 2.81 -2.84 -1.44", "F -2.81 2.84 1.44", "F 0.66 0.02 1.20", "F -0.66 -0.02 -1.21", "F 0.03 2.77 1.47", "F -0.03 -2.77 -1.47", "F -2.81 2.79 -1.41", "F 2.81 -2.79 1.41", "F -0.06 -2.74 1.40", "F 0.06 2.74 -1.40", "F -2.62 -0.02 1.40", "F 2.62 0.02 -1.40", "F 2.58 0.00 1.40", "F -2.58 0.00 -1.40"]}, "Bader_charges_and_volumes_in_HSE06": "Na +0.91 e and 8.1 Å³; Na +0.91 e and 8.1 Å³", "elastic_dipole_eV": {"HSE06": [-1.0, 5.6, 4.8, 0.8, 0.0, -0.3], "DD-r²SCAN": [-1.5, 4.5, 3.8, 1.4, 0.1, -0.3], "r²SCAN": [-3.0, 4.9, 4.2, 0.9, 0.3, -0.5]}, "relaxation_volume_Å3": {"HSE06": 6.0, "DD-r²SCAN": 3.8, "r²SCAN": 3.6}, "slopes_of_the_formation_energy": {"meV_per_%_of_biaxial_strain": {"(0 0 1)": {"HSE06": -21, "DD-r²SCAN": -9, "r²SCAN": 5}, "(0 1 0)": {"HSE06": -9, "DD-r²SCAN": 3, "r²SCAN": 16}, "(1 0 0)": {"HSE06": -109, "DD-r²SCAN": -92, "r²SCAN": -108}}, "meV_per_%_of_strain_under_uniaxial_stress": {"[1 1 0]": {"HSE06": -2, "DD-r²SCAN": 2, "r²SCAN": 8}, "[1 -1 0]": {"HSE06": -9, "DD-r²SCAN": -7, "r²SCAN": -5}, "[1 0 -1]": {"HSE06": -3, "DD-r²SCAN": 3, "r²SCAN": 8}, "[0 1 1]": {"HSE06": -41, "DD-r²SCAN": -45, "r²SCAN": -42}, "[1 0 1]": {"HSE06": -2, "DD-r²SCAN": -1, "r²SCAN": 0}, "[0 1 -1]": {"HSE06": -16, "DD-r²SCAN": -6, "r²SCAN": -15}}}}, {"charge": -1, "net_spin_μB": 1, "structure_in_HSE06": {"point_group_within_0.04_Å": "mmm", "in_words": "One Na has 8 F at 2.31 to 2.48 Å, and lies 0.21 Å from a site of Ca, which in the perfect crystal has 8 neighbours at a mean 2.37 Å. A second has the same distances. The host's other largest moves are F by 0.39 Å and F by 0.39 Å. The largest moments, in μB, are 0.48 on F and 0.48 on F.", "nearest_atoms_Å": ["Na 1.51 -1.52 0.00", "Na -1.51 1.52 0.00", "F -2.80 2.81 -1.42", "F 2.80 -2.80 1.42", "F 2.80 -2.81 -1.42", "F -2.80 2.81 1.42", "F 0.00 0.00 0.97", "F 0.00 0.00 -0.98", "F -2.77 -0.04 1.42", "F 2.77 0.04 -1.42", "F 0.05 2.78 1.43", "F -0.05 -2.78 -1.43", "F -0.05 -2.78 1.43", "F 0.05 2.78 -1.43", "F 2.78 0.05 1.45", "F -2.78 -0.05 -1.45"]}, "Bader_charges_and_volumes_in_HSE06": "Na +0.91 e and 8.0 Å³; Na +0.91 e and 8.0 Å³", "elastic_dipole_eV": {"HSE06": [4.5, 4.5, -0.3, 0.0, 0.0, 0.1], "DD-r²SCAN": [3.5, 3.5, -1.6, 0.0, 0.0, -0.1], "r²SCAN": [3.7, 3.7, -1.6, 0.0, 0.0, 0.0]}, "relaxation_volume_Å3": {"HSE06": 5.6, "DD-r²SCAN": 3.0, "r²SCAN": 3.4}, "relaxation_volume_with_the_Fermi_level_at_the_conduction_band_Å3": {"HSE06": -6.6, "DD-r²SCAN": -8.3, "r²SCAN": -7.4}, "slopes_of_the_formation_energy": {"meV_per_%_of_biaxial_strain": {"(0 0 1)": {"HSE06": -93, "DD-r²SCAN": -80, "r²SCAN": -83}, "(0 1 0), (1 0 0)": {"HSE06": -18, "DD-r²SCAN": 1, "r²SCAN": 0}}, "meV_per_%_of_strain_under_uniaxial_stress": {"[1 1 0]": {"HSE06": -26, "DD-r²SCAN": -21, "r²SCAN": -22}, "[1 -1 0]": {"HSE06": -22, "DD-r²SCAN": -23, "r²SCAN": -21}, "[1 0 -1], [0 1 1], [1 0 1], [0 1 -1]": {"HSE06": -5, "DD-r²SCAN": 0, "r²SCAN": 0}}}}], "levels": [{"transition": "(+1/0)", "notes": ["In r²SCAN it lies outside the gap."], "above_the_valence_band_eV": {"HSE06": 0.7, "DD-r²SCAN": 2.64, "r²SCAN": -0.25}, "growth_of_its_distance_from_the_valence_band_meV_per_GPa": {"HSE06": -16, "DD-r²SCAN": -14, "r²SCAN": -11}, "growth_of_its_distance_from_the_conduction_band_meV_per_GPa": {"HSE06": 92, "DD-r²SCAN": 85, "r²SCAN": 78}}, {"transition": "(0/-1)", "above_the_valence_band_eV": {"HSE06": 1.32, "DD-r²SCAN": 3.41, "r²SCAN": 0.35}, "growth_of_its_distance_from_the_valence_band_meV_per_GPa": {"HSE06": -3, "DD-r²SCAN": -5, "r²SCAN": -1}, "growth_of_its_distance_from_the_conduction_band_meV_per_GPa": {"HSE06": 79, "DD-r²SCAN": 76, "r²SCAN": 68}}], "agreement_of_the_methods": "Each of the defect's volumes and slopes has 3 methods. Of the 27 that aren't close to zero, they differ on the sign of 7 (the biaxial slope for the charge +1 on (0 0 1), the biaxial slope for the charge +1 on (0 1 0), the uniaxial slope for the charge +1 on [1 0 -1] and the biaxial slope for the charge 0 on (0 0 1), among others), and their range is a median 38% of the largest size. They agree on the order of the charges' volumes.", "series_in_HSE06": {"hydrostatic_pressure": {"volume_change_%": [-1.5, 0.0, 1.5], "pressure_GPa": [1.3, 0.0, -1.21], "band_gap_eV": [9.437, 9.341, 9.246], "charge_+1": {"change_in_formation_energy_meV": [60, 0, -72], "the_same_at_the_conduction_band_meV": [157, 0, -167], "mean_distance_from_Na_to_its_7_nearest_F_Å": [2.335, 2.352, 2.37], "mean_distance_from_Na_to_its_6_nearest_F_Å": [2.268, 2.279, 2.292]}, "charge_0": {"change_in_formation_energy_meV": [42, 0, -52], "mean_distance_from_Na_to_its_7_nearest_F_Å": [2.333, 2.35, 2.368]}, "charge_-1": {"change_in_formation_energy_meV": [37, 0, -47], "mean_distance_from_Na_to_its_8_nearest_F_Å": [2.381, 2.399, 2.417]}, "(+1/0)_above_the_valence_band_eV": [0.678, 0.697, 0.716], "(0/-1)_above_the_valence_band_eV": [1.316, 1.32, 1.326]}, "biaxial_strain_on_(0 0 1)_unless_another_is_named": {"strain_%": [-2.0, -1.0, 0.0, 1.0, 2.0], "stress_GPa": [-3.94, -1.91, 0.0, 1.8, 3.49], "volume_change_per_unit_strain": 1.48, "band_gap_eV": [9.45, 9.402, 9.341, 9.188, 9.03], "rise_of_the_valence_top_beyond_its_mean_slope_meV": [63, 29, 0, 56, 113], "charge_+1": {"plane": ["(0 1 0)", "(0 1 0)", null, "(1 0 0)", "(1 0 0)"], "change_in_formation_energy_meV": [-5, 12, 0, -139, -300], "the_same_at_the_conduction_band_meV": [104, 73, 0, -292, -610], "mean_distance_from_Na_to_its_7_nearest_F_Å": [2.321, 2.336, 2.352, 2.373, 2.394], "mean_distance_from_Na_to_its_6_nearest_F_Å": [2.264, 2.272, 2.279, 2.301, 2.324]}, "charge_0": {"plane": ["(0 1 0)", "(0 1 0)", null, "(1 0 0)", "(1 0 0)"], "change_in_formation_energy_meV": [-36, -4, 0, -120, -261], "mean_distance_from_Na_to_its_7_nearest_F_Å": [2.32, 2.334, 2.35, 2.37, 2.391]}, "charge_-1": {"plane": ["(0 1 0)", "(0 1 0)", null, "(0 0 1)", "(0 0 1)"], "change_in_formation_energy_meV": [-70, -24, 0, -156, -329], "mean_distance_from_Na_to_its_8_nearest_F_Å": [2.366, 2.382, 2.399, 2.419, 2.44]}, "(+1/0)_above_the_valence_band_eV": [0.666, 0.68, 0.697, 0.716, 0.736], "(0/-1)_above_the_valence_band_eV": [1.286, 1.301, 1.32, 1.285, 1.252]}, "uniaxial_stress_along_[1 1 0]_unless_another_is_named": {"strain_%": [-1.0, 0.0, 1.0], "stress_GPa": [-0.98, 0.0, 0.94], "volume_change_per_unit_strain": 0.38, "band_gap_eV": [9.358, 9.341, 9.302], "rise_of_the_valence_top_beyond_its_mean_slope_meV": [7, 0, 14], "charge_+1": {"direction": ["[1 0 1]", null, "[0 1 1]"], "change_in_formation_energy_meV": [-1, 0, -48], "the_same_at_the_conduction_band_meV": [16, 0, -87], "mean_distance_from_Na_to_its_7_nearest_F_Å": [2.349, 2.352, 2.36], "mean_distance_from_Na_to_its_6_nearest_F_Å": [2.28, 2.279, 2.283]}, "charge_0": {"direction": ["[1 1 0]", null, "[0 1 1]"], "change_in_formation_energy_meV": [-2, 0, -41], "mean_distance_from_Na_to_its_7_nearest_F_Å": [2.342, 2.35, 2.358]}, "charge_-1": {"direction": ["[1 0 -1]", null, "[1 1 0]"], "change_in_formation_energy_meV": [-7, 0, -42], "mean_distance_from_Na_to_its_8_nearest_F_Å": [2.395, 2.399, 2.405]}, "(+1/0)_above_the_valence_band_eV": [0.696, 0.697, 0.704], "(0/-1)_above_the_valence_band_eV": [1.316, 1.32, 1.32]}}, "run_times": ["HSE06 relaxation and search for lower states of the perfect supercell, in the DFT code (120 atoms): 22 s on one H200.", "HSE06 relaxation and search for lower states, in the DFT code, 3 runs (120 atoms): 28 to 44 s each on one H100.", "HSE06 relaxations and searches for lower states under strain of the perfect supercell, in the DFT code, 7 runs (120 atoms): 34 to 66 s each on one H200.", "HSE06 relaxations and searches for lower states under strain of the perfect supercell, in the DFT code (120 atoms): 7,676 s on 8 vCPUs (Intel Xeon).", "HSE06 relaxations and searches for lower states under strain, in the DFT code, 3 runs (120 atoms): 147 to 165 s each on one H100.", "DD-r²SCAN relaxation and search for lower states of the perfect supercell, in the DFT code (120 atoms): 37 s on one H200.", "DD-r²SCAN relaxation and search for lower states, in the DFT code, 3 runs (120 atoms): 48 to 75 s each on one H100.", "r²SCAN relaxation and search for lower states of the perfect supercell, in the DFT code (120 atoms): 142 s on 8 vCPUs (AMD EPYC).", "r²SCAN relaxation and search for lower states, in the DFT code, 3 runs (120 atoms): 328 to 885 s each on 8 vCPUs (AMD EPYC 9755)."]}